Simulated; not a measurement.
{"series": "Competing phases: perovskite AScO₃, stress-free", "what_changes": "A", "about": "These values are gathered from the members' own records, and the series may have further members that aren't given here. A pair of members is compared in the methods that have both. The methods disagree on it if two put it in opposite orders, each by more than any stated margin, and it's otherwise too close to tell if one is within that margin. Signs are counted likewise. A percentage is null where the mean size is within the margin. Agreement between methods doesn't show that they're right.", "quantities": [{"quantity": "the ilmenite-type phase's energy over the perovskite one's, in meV per formula unit", "methods_and_checks": ["DFT in VASP at 0 K, in small ordered cells, from structures that the learned potential PET-MAD proposed. Each functional has its own relaxations, but for HSE06, which is on the r²SCAN+rVV10 structures. For such cells it has no check against measurements."], "members": [{"member": "Bi", "note": "The perovskite cell ends in another form in the LDA than in r²SCAN+rVV10 and PBEsol, so their values are for different structures, in which some distances differ by about 0.6 Å or more, even at one volume. The ilmenite-type cell ends in another form in r²SCAN+rVV10 than in PBEsol and the LDA, so their values are for different structures, in which some distances differ by about 1.0 Å or more, even at one volume.", "r²SCAN+rVV10": 310.4, "PBEsol": 286.0, "LDA": 306.9, "HSE06": 141.6}, {"member": "Gd", "r²SCAN+rVV10": 404.4, "PBEsol": 343.8, "LDA": 407.5, "HSE06": 286.6}, {"member": "La", "r²SCAN+rVV10": 764.9, "PBEsol": 664.4, "LDA": 739.2, "HSE06": 650.7}, {"member": "Nd", "r²SCAN+rVV10": 661.4, "PBEsol": 574.3, "LDA": 648.3}, {"member": "Pr", "r²SCAN+rVV10": 728.7, "PBEsol": 636.0, "LDA": 712.4}, {"member": "Sm", "r²SCAN+rVV10": 538.8, "PBEsol": 459.8, "LDA": 528.6}, {"member": "Tb", "r²SCAN+rVV10": 346.2, "PBEsol": 291.6, "LDA": 353.4, "HSE06": 236.0}, {"member": "Y", "r²SCAN+rVV10": 271.7, "PBEsol": 216.2, "LDA": 272.3, "HSE06": 170.2}], "agreement": {"margin": 1.5, "all methods": {"on_each_member's_sign": {"agree": 8, "disagree": 0}, "on_each_pair's_order": {"agree": 27, "disagree": 1}}, "PBEsol against r²SCAN+rVV10": {"on_each_member's_sign": {"agree": 8, "disagree": 0}, "on_each_pair's_order": {"agree": 28, "disagree": 0}, "mean_difference": -69.3, "mean_absolute_difference_as_percent_of_the_mean_size": 13.8, "mean_absolute_difference_in_changes_between_members_as_percent_of_their_mean_size": 12.6}, "LDA against r²SCAN+rVV10": {"on_each_member's_sign": {"agree": 8, "disagree": 0}, "on_each_pair's_order": {"agree": 28, "disagree": 0}, "mean_difference": -7.24, "mean_absolute_difference_as_percent_of_the_mean_size": 2.0, "mean_absolute_difference_in_changes_between_members_as_percent_of_their_mean_size": 5.7}, "HSE06 against r²SCAN+rVV10": {"on_each_member's_sign": {"agree": 5, "disagree": 0}, "on_each_pair's_order": {"agree": 9, "disagree": 1}, "mean_difference": -122.0, "mean_absolute_difference_as_percent_of_the_mean_size": 29.2, "mean_absolute_difference_in_changes_between_members_as_percent_of_their_mean_size": 13.2}}}, {"quantity": "the 4H hexagonal phase's energy over the perovskite one's, in meV per formula unit", "methods_and_checks": ["DFT in VASP at 0 K, in small ordered cells, from structures that the learned potential PET-MAD proposed. Each functional has its own relaxations, but for HSE06, which is on the r²SCAN+rVV10 structures. For such cells it has no check against measurements."], "members": [{"member": "Bi", "note": "The perovskite cell ends in another form in the LDA than in r²SCAN+rVV10 and PBEsol, so their values are for different structures, in which some distances differ by about 0.6 Å or more, even at one volume.", "r²SCAN+rVV10": 384.9, "PBEsol": 342.0, "LDA": 387.5, "HSE06": 289.8}, {"member": "Gd", "r²SCAN+rVV10": 584.1, "PBEsol": 510.8, "LDA": 585.8, "HSE06": 471.3}, {"member": "La", "r²SCAN+rVV10": 638.3, "PBEsol": 562.9, "LDA": 626.9, "HSE06": 551.0}, {"member": "Nd", "r²SCAN+rVV10": 672.2, "PBEsol": 590.2, "LDA": 662.7, "HSE06": 559.9}, {"member": "Pr", "r²SCAN+rVV10": 679.3, "PBEsol": 600.4, "LDA": 669.8, "HSE06": 575.8}, {"member": "Sm", "r²SCAN+rVV10": 638.4, "PBEsol": 555.8, "LDA": 631.3, "HSE06": 519.3}, {"member": "Tb", "r²SCAN+rVV10": 556.8, "PBEsol": 487.8, "LDA": 562.3, "HSE06": 447.4}, {"member": "Y", "note": "From some starts the learned potential relaxed the 4H hexagonal cell into another structure, which it put about 215 meV per formula unit lower, so that cell is probably only metastable.", "r²SCAN+rVV10": 498.0, "PBEsol": 432.9, "LDA": 501.4, "HSE06": 393.7}], "agreement": {"margin": 1.5, "all methods": {"on_each_member's_sign": {"agree": 8, "disagree": 0}, "on_each_pair's_order": {"agree": 27, "disagree": 1}}, "PBEsol against r²SCAN+rVV10": {"on_each_member's_sign": {"agree": 8, "disagree": 0}, "on_each_pair's_order": {"agree": 27, "disagree": 0, "too_close_to_tell": 1}, "mean_difference": -71.1, "mean_absolute_difference_as_percent_of_the_mean_size": 12.2, "mean_absolute_difference_in_changes_between_members_as_percent_of_their_mean_size": 12.2}, "LDA against r²SCAN+rVV10": {"on_each_member's_sign": {"agree": 8, "disagree": 0}, "on_each_pair's_order": {"agree": 27, "disagree": 0, "too_close_to_tell": 1}, "mean_difference": -3.04, "mean_absolute_difference_as_percent_of_the_mean_size": 1.1, "mean_absolute_difference_in_changes_between_members_as_percent_of_their_mean_size": 7.1}, "HSE06 against r²SCAN+rVV10": {"on_each_member's_sign": {"agree": 8, "disagree": 0}, "on_each_pair's_order": {"agree": 27, "disagree": 0, "too_close_to_tell": 1}, "mean_difference": -105.0, "mean_absolute_difference_as_percent_of_the_mean_size": 18.1, "mean_absolute_difference_in_changes_between_members_as_percent_of_their_mean_size": 10.6}}}]}